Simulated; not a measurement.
{"formula": "HfPN3", "space_group": "C2/c", "property": "infrared spectrum", "method": {"name": "r²SCAN, from the harmonic vibrations at Γ and the Born charges", "program": "dft", "known_error": "In our tests of r²SCAN on 200 measured infrared and Raman lines of 41 crystals, half of the frequencies were within 1.6% and nine in ten within 7%, soft ones worst, but no intensity was compared with a measurement."}, "notes": ["By symmetry, the optical modes are 14Ag + 16Bg, seen in Raman spectra alone; and 13Au + 14Bu, seen in infrared spectra alone.", "Only a few kinds of bond are examined in naming a mode's motion, so it may also stretch others.", "The lines are at their harmonic, transverse frequencies. Stability away from Γ wasn't calculated. Intensities are areas, averaged over directions and for a mole of the formula as it's written. A relative one has the largest as 100, and is null where symmetry forbids the line. Brackets give the direction of the field that is absorbed. Only the main shares of the kinetic energy are given.", "The values leave out spin–orbit coupling.", "The remaining notes are on the crystal's structure and ground state.", "The gap in r²SCAN is typically 20 to 30% too narrow, by our tests."], "caution": "The crystal's structure or ground state is in some doubt; see the notes after the results.", "structure": {"cell": {"a": 9.774, "b": 8.764, "c": 5.234, "beta": 105.22}, "sites": [["Hf", "4e", 0, 0.1021, 0.25], ["Hf", "4e", 0, 0.6748, 0.25], ["P", "8f", 0.2095, 0.4068, 0.2553], ["N", "8f", 0.1202, 0.1048, 0.6546], ["N", "8f", 0.1282, 0.2561, 0.1327], ["N", "8f", 0.1428, 0.4677, 0.5044]], "relaxed_in": "r²SCAN", "starting_structure": "a guess, made by putting other elements into another crystal's structure, and relaxing or resizing it with learned potentials"}, "values": {"infrared_active_lines": 27, "strongest_line_cm-1": 947, "its_intensity_km_per_mol": 2059, "total_intensity_km_per_mol": 8543, "highest_polar_longitudinal_frequency_cm-1": 1162, "lines": [{"frequency_cm-1": 79, "symmetry": "Bg", "relative_intensity": null, "raman_active": true, "kinetic_energy": "Hf 96%"}, {"frequency_cm-1": 91, "symmetry": "Bg", "relative_intensity": null, "raman_active": true, "kinetic_energy": "Hf 91%"}, {"frequency_cm-1": 103, "symmetry": "Bu (⊥ b)", "relative_intensity": 0, "raman_active": false, "kinetic_energy": "Hf 97%"}, {"frequency_cm-1": 123, "symmetry": "Ag", "relative_intensity": null, "raman_active": true, "kinetic_energy": "Hf 89%"}, {"frequency_cm-1": 137, "symmetry": "Bg", "relative_intensity": null, "raman_active": true, "kinetic_energy": "Hf 92%"}, {"frequency_cm-1": 148, "symmetry": "Au (∥ b)", "relative_intensity": 0, "raman_active": false, "kinetic_energy": "Hf 93%"}, {"frequency_cm-1": 158, "symmetry": "Bu (⊥ b)", "relative_intensity": 11, "raman_active": false, "kinetic_energy": "N 42%, P 34%, Hf 24%"}, {"frequency_cm-1": 162, "symmetry": "Ag", "relative_intensity": null, "raman_active": true, "kinetic_energy": "Hf 93%"}, {"frequency_cm-1": 176, "symmetry": "Bu (⊥ b)", "relative_intensity": 0, "raman_active": false, "kinetic_energy": "Hf 96%"}, {"frequency_cm-1": 193, "symmetry": "Ag", "relative_intensity": null, "raman_active": true, "kinetic_energy": "N 55%, P 35%"}, {"frequency_cm-1": 203, "symmetry": "Bg", "relative_intensity": null, "raman_active": true, "kinetic_energy": "Hf 93%"}, {"frequency_cm-1": 219, "symmetry": "Au (∥ b)", "relative_intensity": 16, "raman_active": false, "kinetic_energy": "N 43%, P 30%, Hf 27%"}, {"frequency_cm-1": 239, "symmetry": "Bg", "relative_intensity": null, "raman_active": true, "kinetic_energy": "N 54%, P 41%"}, {"frequency_cm-1": 257, "symmetry": "Bu (⊥ b)", "relative_intensity": 14, "raman_active": false, "kinetic_energy": "N 69%, Hf 17%"}, {"frequency_cm-1": 308, "symmetry": "Ag", "relative_intensity": null, "raman_active": true, "kinetic_energy": "N 64%, P 35%"}, {"frequency_cm-1": 331, "symmetry": "Bu (⊥ b)", "relative_intensity": 7, "raman_active": false, "kinetic_energy": "N 88%"}, {"frequency_cm-1": 333, "symmetry": "Bg", "relative_intensity": null, "raman_active": true, "kinetic_energy": "N 82%"}, {"frequency_cm-1": 357, "symmetry": "Bu (⊥ b)", "relative_intensity": 13, "raman_active": false, "kinetic_energy": "N 74%, P 19%"}, {"frequency_cm-1": 359, "symmetry": "Au (∥ b)", "relative_intensity": 10, "raman_active": false, "kinetic_energy": "N 85%"}, {"frequency_cm-1": 360, "symmetry": "Ag", "relative_intensity": null, "raman_active": true, "kinetic_energy": "N 59%, P 37%"}, {"frequency_cm-1": 394, "symmetry": "Bg", "relative_intensity": null, "raman_active": true, "kinetic_energy": "N 81%, P 18%"}, {"frequency_cm-1": 405, "symmetry": "Bu (⊥ b)", "relative_intensity": 9, "raman_active": false, "kinetic_energy": "N 69%, P 26%"}, {"frequency_cm-1": 417, "symmetry": "Ag", "relative_intensity": null, "raman_active": true, "kinetic_energy": "N 87%"}, {"frequency_cm-1": 419, "symmetry": "Bg", "relative_intensity": null, "raman_active": true, "kinetic_energy": "N 83%"}, {"frequency_cm-1": 422, "symmetry": "Au (∥ b)", "relative_intensity": 0, "raman_active": false, "kinetic_energy": "N 79%, P 21%"}, {"frequency_cm-1": 436, "symmetry": "Ag", "relative_intensity": null, "raman_active": true, "kinetic_energy": "N 71%, P 28%"}, {"frequency_cm-1": 451, "symmetry": "Au (∥ b)", "relative_intensity": 4, "raman_active": false, "kinetic_energy": "N 97%"}, {"frequency_cm-1": 470, "symmetry": "Bg", "relative_intensity": null, "raman_active": true, "kinetic_energy": "N 63%, P 34%"}, {"frequency_cm-1": 471, "symmetry": "Au (∥ b)", "relative_intensity": 0, "raman_active": false, "kinetic_energy": "P 59%, N 40%"}, {"frequency_cm-1": 495, "symmetry": "Bu (⊥ b)", "relative_intensity": 49, "raman_active": false, "kinetic_energy": "N 77%, P 22%"}, {"frequency_cm-1": 536, "symmetry": "Ag", "relative_intensity": null, "raman_active": true, "kinetic_energy": "N 94%"}, {"frequency_cm-1": 556, "symmetry": "Au (∥ b)", "relative_intensity": 27, "raman_active": false, "kinetic_energy": "N 69%, P 31%"}, {"frequency_cm-1": 560, "symmetry": "Bg", "relative_intensity": null, "raman_active": true, "kinetic_energy": "N 70%, P 27%"}, {"frequency_cm-1": 571, "symmetry": "Bu (⊥ b)", "relative_intensity": 30, "raman_active": false, "kinetic_energy": "N 87%"}, {"frequency_cm-1": 583, "symmetry": "Bg", "relative_intensity": null, "raman_active": true, "kinetic_energy": "N 91%"}, {"frequency_cm-1": 599, "symmetry": "Ag", "relative_intensity": null, "raman_active": true, "kinetic_energy": "N 67%, P 32%"}, {"frequency_cm-1": 612, "symmetry": "Bu (⊥ b)", "relative_intensity": 6, "raman_active": false, "kinetic_energy": "N 54%, P 44%"}, {"frequency_cm-1": 635, "symmetry": "Au (∥ b)", "relative_intensity": 4, "raman_active": false, "kinetic_energy": "N 88%"}, {"frequency_cm-1": 658, "symmetry": "Bg", "relative_intensity": null, "raman_active": true, "kinetic_energy": "N 74%, P 24%"}, {"frequency_cm-1": 659, "symmetry": "Au (∥ b)", "relative_intensity": 0, "raman_active": false, "kinetic_energy": "P 63%, N 36%"}, {"frequency_cm-1": 661, "symmetry": "Ag", "relative_intensity": null, "raman_active": true, "kinetic_energy": "N 74%, P 25%"}, {"frequency_cm-1": 666, "symmetry": "Bu (⊥ b)", "relative_intensity": 19, "raman_active": false, "kinetic_energy": "N 64%, P 35%"}, {"frequency_cm-1": 689, "symmetry": "Au (∥ b)", "relative_intensity": 0, "raman_active": false, "kinetic_energy": "N 89%"}, {"frequency_cm-1": 700, "symmetry": "Bg", "relative_intensity": null, "raman_active": true, "kinetic_energy": "P 60%, N 40%"}, {"frequency_cm-1": 715, "symmetry": "Ag", "relative_intensity": null, "raman_active": true, "kinetic_energy": "N 73%, P 26%"}, {"frequency_cm-1": 858, "symmetry": "Bu (⊥ b)", "relative_intensity": 33, "raman_active": false, "kinetic_energy": "N 87%", "motion": "stretches P–N"}, {"frequency_cm-1": 872, "symmetry": "Ag", "relative_intensity": null, "raman_active": true, "kinetic_energy": "N 89%", "motion": "stretches P–N"}, {"frequency_cm-1": 924, "symmetry": "Bg", "relative_intensity": null, "raman_active": true, "kinetic_energy": "N 80%, P 20%", "motion": "stretches P–N"}, {"frequency_cm-1": 947, "symmetry": "Au (∥ b)", "relative_intensity": 27, "raman_active": false, "kinetic_energy": "N 83%, P 17%", "motion": "stretches P–N"}, {"frequency_cm-1": 947, "symmetry": "Bu (⊥ b)", "relative_intensity": 100, "raman_active": false, "kinetic_energy": "N 68%, P 32%", "motion": "stretches P–N"}, {"frequency_cm-1": 965, "symmetry": "Bg", "relative_intensity": null, "raman_active": true, "kinetic_energy": "N 84%, P 15%", "motion": "stretches P–N"}, {"frequency_cm-1": 990, "symmetry": "Au (∥ b)", "relative_intensity": 0, "raman_active": false, "kinetic_energy": "N 93%", "motion": "stretches P–N"}, {"frequency_cm-1": 1018, "symmetry": "Ag", "relative_intensity": null, "raman_active": true, "kinetic_energy": "N 69%, P 31%", "motion": "stretches P–N"}, {"frequency_cm-1": 1068, "symmetry": "Bg", "relative_intensity": null, "raman_active": true, "kinetic_energy": "N 84%, P 16%", "motion": "stretches P–N"}, {"frequency_cm-1": 1088, "symmetry": "Bu (⊥ b)", "relative_intensity": 10, "raman_active": false, "kinetic_energy": "N 81%, P 18%", "motion": "stretches P–N"}, {"frequency_cm-1": 1106, "symmetry": "Ag", "relative_intensity": null, "raman_active": true, "kinetic_energy": "N 86%", "motion": "stretches P–N"}, {"frequency_cm-1": 1108, "symmetry": "Au (∥ b)", "relative_intensity": 23, "raman_active": false, "kinetic_energy": "N 77%, P 23%", "motion": "stretches P–N"}]}, "ground_state": {"method": "r²SCAN", "program": "dft", "energy_above_hull_meV_per_atom": 0, "magnetic_order": "none"}, "notes_on_the_results": {"notes": ["The Born charges, as means over directions and each element's atoms, are 5.04 for Hf, 4.20 for P and −3.08 for N. A line's dipole needn't follow from the mean Born charges, since their principal values run from 4.01 to 6.01 for Hf, from 3.19 to 5.34 for P and from −4.27 to −1.73 for N.", "The remaining notes are on the crystal's structure and ground state.", "Started from a learned potential's guess instead, DFT relaxes the crystal into another form, with space group C2/c and 11.52 Å³ per atom, which is 8 meV per atom lower, and which the energy above the hull doesn't count."]}, "run_times": {"this_property": ["r²SCAN DFPT Γ-point phonons, permittivity and Born charges with their ground state (20 atoms, 48 k-points, further k-points of its own for the field's response): 88 s on 16 vCPUs (Intel Xeon)."]}}